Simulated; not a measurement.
{"formula": "LaEuBr4", "space_group": "C2/c", "property": "plasma frequency and Fermi velocity", "method": {"name": "r²SCAN+rVV10", "program": "The DFT code and BoltzTraP2 26.3.1", "known_error": "In our tests on 28 metals, its plasma frequencies missed the measured ones by 13% in the median and were mostly too high, most of all in the magnets Fe and FeSn, at 1.7 and 2.6 times the measured."}, "notes": ["These are the figures of the magnetic order that is given, and can change much with that order.", "The remaining notes are on the crystal's structure and ground state.", "r²SCAN can make the volume of a compound of divalent Eu 5% too small."], "caution": "Some of these results are doubtful; see the notes after them.", "structure": {"cell": {"a": 9.538, "b": 13.568, "c": 7.06, "beta": 125.39}, "sites": [["La", "4e", 0, 0.0033, 0.25], ["Eu", "4e", 0, 0.6348, 0.25], ["Br", "8f", 0.1229, 0.1805, 0.0853], ["Br", "8f", 0.19, 0.4387, 0.2561]], "relaxed_in": "r²SCAN+rVV10", "starting_structure": "a guess, made by putting other elements into another crystal's structure, and relaxing or resizing it with learned potentials"}, "values": {"plasma_frequency_eV": null, "rms_fermi_velocity_1e5_m_per_s": null, "resistivity_times_mean_free_path_1e-16_ohm_m2": null, "spin_polarisation_of_current_percent": null}, "ground_state": {"method": "r²SCAN+rVV10", "program": "dft", "energy_above_hull_meV_per_atom": 0, "magnetic_order": "ferromagnetic", "kind_of_order_is_decided_in_this_method": false}, "notes_on_the_results": {"notes": ["The sums over the Fermi surface are at 300 K, without spin–orbit coupling. The plasma frequency is Drude's, unscreened. All electrons are taken to have one mean free path λ, which isn't calculated. Correlations that make electrons heavier are left out. The figures below failed a check, so they are only a guide, and aren't given as values.", "The plasma frequency is 2.29 eV along c, 0.41 normal to the bc plane and 0.12 along b, with a root mean square of 1.34. The root-mean-square velocity is 4.98 × 10⁵ m/s.", "The resistivity times λ is 53.4 × 10⁻¹⁶ Ω m² along c, 901 normal to the bc plane and 9100 along b, with a harmonic mean of 150. A product of over 999 isn't given as a value, since it is only rough, and the k-mesh's noise can make it far too low.", "The mean plasma frequency is 0.94 eV for the majority spin and 0.96 eV for the minority spin, which add in squares. In these sums the two spins have 0.04 and 0.04 states per eV and atom, with root-mean-square velocities of 4.87 and 5.09 × 10⁵ m/s. With one relaxation time, the current's spin polarisation is 2%, in favour of the minority spin.", "These figures aren't settled: between the two densest k-meshes that were used, the lowest, the middle and the highest plasma frequency differ by 0.04, 0.31 and 0.72 eV, and their root mean square by 32%.", "A plasma frequency under 0.2 eV may be mostly the k-mesh's noise.", "These figures fail our check of the slopes at some points, where the interpolated ones are about 20% too shallow.", "r²SCAN+rVV10 puts europium's filled 4f states too high, so the real crystal may be a semiconductor, with no Fermi surface.", "The remaining notes are on the crystal's structure and ground state.", "The magnetic order is undecided, since the lowest states are too close to rank with confidence.", "r²SCAN puts europium's filled 4f states too high, which often closes a gap, and then makes its magnetic order unreliable. In that functional the crystal's electrons nearly fill whole bands, so the real one may well be a semiconductor.", "r²SCAN+rVV10 can choose the wrong magnetic order in a metal."]}, "run_times": {"this_property": ["r²SCAN+rVV10 single point with band energies, 29 runs (12 atoms, 252 k-points, spin-polarised): from 57 s (bands at 320 k-points) to 2.6 min (bands at 668 k-points) on 16 vCPUs, summing to 52 min.", "BoltzTraP2, band interpolation and Boltzmann transport, 4 runs (12 atoms, 9 bands): from 3 s (72 irreducible k-points) to 9 s (1,232 irreducible k-points) on 4 vCPUs (AMD EPYC), summing to 19 s.", "BoltzTraP2, band interpolation and Boltzmann transport, 2 runs (12 atoms, 9 bands): 34 s (3,422 irreducible k-points) and 3.9 min (9,353 irreducible k-points) on 32 vCPUs (AMD EPYC).", "Together these used 16 vCPU-hours."]}}